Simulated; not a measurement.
{"formula": "Cs2TiCu2Po4", "space_group": "C222", "property": "orbital make-up of the electronic states", "method": {"name": "r²SCAN+rVV10, with Löwdin's projections of the states", "program": "our DFT code", "known_error": "In our tests on 61 crystals, our DFT code and VASP agreed within 0.05 eV on a centre and 1 point on a share nine times in ten, but another choice of orbitals often changes a share by 10 to 60% of itself, and typically moves a centre by 0.1 eV, or by 0.3 for an early metal's d and 0.7 for a metal's p."}, "notes": ["Our DFT code projects the states on free atoms' orbitals, made orthogonal by Löwdin's method, and our own script averages over energy, so counts and shares are approximate.", "A shell's centre is the mean energy of the middle 80% of its filled states, over all its element's atoms, and its marks are the means around their 10% and 90% points. Its count includes its share of the bonds, so a formally empty shell has one too.", "Energies are from the valence-band top, and states are counted down to −12 eV, or −17 for Cs 5p, Ti 3d and Po 6p. A shell may have gaps between its marks, so its centre is a mean and needn't be a level. Weight in a distant band can pull a mark far out, and the centre too.", "The shares of the highest filled and the lowest empty state are means over any states that are degenerate with them. Those within 0.3 eV can differ, since a flatter band nearby can outweigh that state.", "The rest of the states lies in shells that aren't named, such as most elements' outer s, or in no orbital, as between the atoms. Most metals' empty p shells aren't projected on, so their neighbours' counts and shares take in part of that weight.", "The empty d shell of Cs isn't projected on, so the other atoms' shares take in part of that weight.", "These states are calculated without spin–orbit coupling, which would split Cs 5p and Po 6p.", "The remaining notes are on the crystal's structure and ground state.", "Nearly all the compounds of Po from which the hull is built are copies of like elements' compounds, so a missing competing phase is likelier than usual.", "With spin–orbit coupling a gap in r²SCAN+rVV10 is usually too narrow, so it needn't be nearer the real one than the gap without."], "caution": "The crystal's structure or ground state is in some doubt; see the notes after the results.", "structure": {"cell": {"a": 6.294, "b": 15.478, "c": 6.293}, "sites": [["Cs", "4k", 0.25, 0.25, 0.7487], ["Ti", "2a", 0, 0, 0], ["Cu", "2b", 0, 0.5, 0], ["Cu", "2d", 0, 0, 0.5], ["Po", "8l", 0.2515, 0.0983, 0.251]], "relaxed_in": "r²SCAN+rVV10", "starting_structure": "a guess, made by putting other elements into another crystal's structure, with its cell estimated from like compounds, by learned potentials and a fit to DFT's volumes"}, "values": {"filled_shells": {"Cs 5p": {"electrons_per_atom": 6.0, "centre_eV": -9.25, "lower_mark_eV": -9.5, "upper_mark_eV": -9.1}, "Ti 3d": {"electrons_per_atom": 2.8, "centre_eV": -1.68, "lower_mark_eV": -4.2, "upper_mark_eV": -0.6}, "Cu 3d": {"electrons_per_atom": 9.8, "centre_eV": -2.21, "lower_mark_eV": -3.0, "upper_mark_eV": -1.1}, "Po 6p": {"electrons_per_atom": 4.7, "centre_eV": -2.32, "lower_mark_eV": -4.1, "upper_mark_eV": -0.6}}, "shares_within_0.3_eV_of_the_valence_band_top_percent": {"Po 6p": 72, "Cu 3d": 20, "Ti 3d": 4, "the rest": 4}, "shares_within_0.3_eV_of_the_conduction_band_bottom_percent": {"Ti 3d": 67, "Po 6p": 12, "Cu 3d": 2, "the rest": 18}, "shares_of_the_highest_filled_state_percent": {"Po 6p": 83, "Cu 3d": 14, "the rest": 2}, "shares_of_the_lowest_empty_state_percent": {"Ti 3d": 61, "Po 6p": 10, "the rest": 29}}, "ground_state": {"method": "r²SCAN+rVV10", "program": "our DFT code", "energy_above_hull_meV_per_atom": 0, "magnetic_order": "none"}, "notes_on_the_results": {"notes": ["The highest energy at which Cs 5p holds most of the states is −9.02 eV, and the next band begins 4.30 eV above that.", "The remaining notes are on the crystal's structure and ground state.", "Spin–orbit coupling narrows the gap in r²SCAN+rVV10 little, if at all. In our tests on such compounds of Pb, Bi or Po, that gap was typically 20 to 30% narrower than HSE06's, which may itself be too wide."]}, "run_times": {"this_property": ["Our DFT code, r²SCAN+rVV10 single point with density of states (9 atoms, 5×5×5 k-mesh, 900-point k-mesh for the density of states): 83 s on 16 vCPUs (Intel Xeon)."]}}